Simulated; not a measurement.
{"formula": "Fr2Cd2S3", "space_group": "C2/m", "property": "effective masses", "method": {"name": "r²SCAN+rVV10 without spin–orbit coupling or phonons, as the bare bands' conductivity masses, averaged over each edge's carriers at 300 K", "program": "The DFT code and BoltzTraP2 26.3.1", "known_error": "In our tests against HSE06 with spin–orbit coupling, r²SCAN's mean masses were 8% off for the electrons of 12 semiconductors and 13% off for the holes of nine, which were mostly too light."}, "notes": ["A carrier's mass is the harmonic mean over directions.", "The distance to the next band is the least at one k-point, among the states within 0.1 eV of the edge.", "Spin–orbit coupling on its heavy atoms can change the masses markedly.", "Values are capped at 50 mₑ. A heavier mass is only rough, and the interpolation's noise can make it far too light.", "The remaining notes are on the crystal's structure and ground state.", "Nearly all the compounds of Fr from which the hull is built are copies of like elements' compounds, so a missing competing phase is likelier than usual.", "The gap in r²SCAN+rVV10 is typically 20 to 30% too narrow, by our tests."], "values": {"electron_mass_mₑ": 0.25, "electron_masses_by_direction_mₑ": {"at 11° from a": 0.22, "along b": 0.23, "at 11° from the normal to the ab plane": 0.31}, "electron_density_of_states_mass_mₑ": 0.24, "effective_density_of_conduction_states_at_300_K_per_cm3": 3e+18, "conduction_bottom_at": "Γ", "distance_to_the_next_conduction_band_eV": 1.51, "hole_mass_mₑ": 1.7, "hole_masses_by_direction_mₑ": {"along b": 0.66, "at 15° from the normal to the ab plane": 4.2, "at 15° from a": "over 50"}, "hole_density_of_states_mass_mₑ": 3.2, "effective_density_of_valence_states_at_300_K_per_cm3": 1.4e+20, "valence_top_at": "Γ", "distance_to_the_next_valence_band_eV": 0.29}, "structure": {"cell": {"a": 14.15, "b": 4.277, "c": 8.884, "beta": 124.4}, "sites": [["Fr", "4i", 0.4307, 0, 0.6497], ["Cd", "4i", 0.1965, 0, 0.0753], ["S", "2a", 0, 0, 0], ["S", "4i", 0.1861, 0, 0.7662]], "relaxed_in": "r²SCAN+rVV10", "starting_structure": "a guess, made by putting other elements into another crystal's structure, with its cell estimated from like compounds, by learned potentials and a fit to DFT's volumes"}, "ground_state": {"method": "r²SCAN+rVV10", "program": "dft", "energy_above_hull_meV_per_atom": 30, "magnetic_order": "none"}, "notes_on_the_results": {"notes": ["Holes, whose edge lies at Γ: 0.66 mₑ along b, 4.17 at 15° from the normal to the ab plane and 74 at 15° from a, with a harmonic mean of 1.69. Their density-of-states mass, with all bands and valleys, is 3.21 mₑ. At the edge's own wavevector, the next band lies 0.34 eV lower. Among the states within 0.1 eV of the edge, that vertical distance falls to about 0.29 eV."]}, "run_times": {"this_property": ["r²SCAN+rVV10 single point with band energies, 2 runs (7 atoms, 48 k-points): 20 s (bands at 72 k-points) and 28 s (bands at 33 k-points) on 4 vCPUs.", "r²SCAN+rVV10 single point with band energies, 4 runs (7 atoms, 48 k-points): from 23 s (bands at 255 k-points) to 30 s (bands at 320 k-points) on 16 vCPUs (Intel Xeon), summing to 1.8 min.", "BoltzTraP2, band interpolation and Boltzmann transport (7 atoms, 4 bands, 595 irreducible k-points): 30 s on 4 vCPUs (AMD EPYC).", "Together these used 33 vCPU-minutes."]}}